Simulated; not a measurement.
{"formula": "Hf2IrCu", "space_group": "P2_1/m", "property": "plasma frequency and Fermi velocity", "method": {"name": "r²SCAN", "program": "The DFT code and BoltzTraP2 26.3.1", "known_error": "In our tests on 28 metals, its plasma frequencies missed the measured ones by 13% in the median and were mostly too high, most of all in the magnets Fe and FeSn, at 1.7 and 2.6 times the measured."}, "notes": ["BoltzTraP2 interpolated the bands from 3013 irreducible k-points. The sums over the Fermi surface are at 300 K, without spin–orbit coupling. The plasma frequency is Drude's, unscreened. All electrons are taken to have one mean free path λ, which isn't calculated. Correlations that make electrons heavier are left out."], "caution": "The crystal's structure or ground state is in some doubt; see the notes after the results.", "structure": {"cell": {"a": 5.206, "b": 4.235, "c": 6.561, "beta": 104.66}, "sites": [["Hf", "2e", 0.212, 0.25, 0.4371], ["Hf", "2e", 0.2242, 0.25, 0.9452], ["Ir", "2e", 0.6766, 0.25, 0.7824], ["Cu", "2e", 0.6687, 0.25, 0.2932]], "relaxed_in": "r²SCAN", "starting_structure": "a guess, made by putting other elements into another crystal's structure, and relaxing or resizing it with learned potentials"}, "values": {"plasma_frequency_eV": 3.05, "rms_fermi_velocity_1e5_m_per_s": 3.66, "resistivity_times_mean_free_path_1e-16_ohm_m2": 21.1, "lowest_plasma_frequency_eV": 2.94, "highest_plasma_frequency_eV": 3.12, "resistivity_times_mean_free_path_along_best_axis_1e-16_ohm_m2": 20.4, "resistivity_times_mean_free_path_along_worst_axis_1e-16_ohm_m2": 21.9}, "ground_state": {"method": "r²SCAN", "program": "dft", "energy_above_hull_meV_per_atom": 0, "magnetic_order": "none"}, "notes_on_the_results": {"notes": ["The plasma frequency is 3.12 eV along b, 3.10 at 16° from c and 2.94 at 16° from the normal to the bc plane, with a root mean square of 3.05. On their own k-mesh, these sums have 0.47 states per eV and atom at the Fermi level.", "The resistivity times λ is 20.4 × 10⁻¹⁶ Ω m² along c, 21.1 along b and 21.9 normal to the bc plane, with a harmonic mean of 21.1.", "The remaining notes are on the crystal's structure and ground state.", "Learned potentials relaxed some other structures of this formula and put them higher, and DFT didn't calculate them, so one may still be lower."]}, "run_times": {"this_property": ["r²SCAN single point with band energies, 9 runs (8 atoms, 336 k-points): from 13 s (bands at 155 k-points) to 30 s (bands at 1,004 k-points) on 16 vCPUs (AMD EPYC), summing to 3.5 min.", "BoltzTraP2, band interpolation and Boltzmann transport, 4 runs (8 atoms, 5 bands): from 4 s (155 irreducible k-points) to 60 s (3,013 irreducible k-points) on 4 vCPUs (AMD EPYC), summing to 77 s.", "Together these used 62 vCPU-minutes."]}}